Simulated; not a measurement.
{"series": "Single impacts of H at 25 eV on Si₀.₅Ge₀.₅(100), along the normal, aimed at a point 0.1 Å from the highest atom of the first element in the host's formula", "what_changes": "the surface's ending or coverage, and with it the atoms at the aim", "about": "These values are gathered from the members' own records, and the series may have further members that aren't given here. A pair of members is compared in the methods that have both. The methods disagree on it if two put it in opposite orders, each by more than any stated margin, and it's otherwise too close to tell if one is within that margin. Signs are counted likewise. A percentage is null where the mean size is within the margin. Agreement between methods doesn't show that they're right.", "quantities": [{"quantity": "the share of its energy that the projectile takes away, in %", "methods_and_checks": ["Each value is from one trajectory of a neutral atom into a slab at rest, by Born–Oppenheimer dynamics in VASP in the functional that is named. It hasn't been checked against measurements. The periodic cells are small, which can change what leaves and the damage. Such cells were tested against much larger ones with Ar, on a learned potential. Where either cell lost an atom off its top, both lost as many in about 70%. The counts of broken bonds differed by 28% of their mean. Bonds are judged by distance."], "members": [{"member": "Si₀.₅Ge₀.₅(100)-(2×1), with one Cl on each dimer atom", "note": "In r²SCAN: The H is reflected, and keeps 22.93 eV (91.7% of its energy). Nothing else leaves within 96 fs. No bond is left broken or new. Its own record lists a doubt.", "r²SCAN": 91.7}, {"member": "bare Si₀.₅Ge₀.₅(100), with buckled dimers (p(2×2))", "note": "In r²SCAN: The H is reflected, and keeps 22.07 eV (88.3% of its energy). Nothing else leaves within 97 fs. No bond is left broken or new. Its own record lists a doubt.", "r²SCAN": 88.3}]}, {"quantity": "the projectile's greatest depth beneath the top layer of Si and Ge atoms, in Å", "methods_and_checks": ["Each value is from one trajectory of a neutral atom into a slab at rest, by Born–Oppenheimer dynamics in VASP in the functional that is named. It hasn't been checked against measurements. That layer's height is the one above which the slab at rest has about one such atom per 30 Å²."], "members": [{"member": "Si₀.₅Ge₀.₅(100)-(2×1), with one Cl on each dimer atom", "note": "Its highest Si, which is bonded to 3 Ge and 1 Cl, lies 0.0 Å above that layer, and its highest atom of any kind 2.1 Å. Its own record lists a doubt.", "r²SCAN": -0.6}, {"member": "bare Si₀.₅Ge₀.₅(100), with buckled dimers (p(2×2))", "note": "Its highest Ge, which is bonded to 2 Ge and 1 Si, lies 0.9 Å above that layer, and its highest atom of any kind 0.9 Å. Its own record lists a doubt."}]}, {"quantity": "the greatest kinetic energy of any of the slab's atoms, in eV", "methods_and_checks": ["Each value is from one trajectory of a neutral atom into a slab at rest, by Born–Oppenheimer dynamics in VASP in the functional that is named. It hasn't been checked against measurements."], "members": [{"member": "Si₀.₅Ge₀.₅(100)-(2×1), with one Cl on each dimer atom", "note": "Its own record lists a doubt.", "r²SCAN": 0.56}, {"member": "bare Si₀.₅Ge₀.₅(100), with buckled dimers (p(2×2))", "note": "Its own record lists a doubt.", "r²SCAN": 3.03}]}, {"quantity": "the potential energy at the step with the greatest force on the projectile, in eV", "methods_and_checks": ["Single points in VASP on structures from one r²SCAN trajectory for each member, counted from the slab at rest and the projectile far away. All the methods share those structures, and what an impact leaves is partly chance, so their agreement doesn't make a jump between members a trend. No such energy has been checked against a measurement."], "members": [{"member": "Si₀.₅Ge₀.₅(100)-(2×1), with one Cl on each dimer atom", "note": "Its own record lists a doubt.", "r²SCAN": 9.19, "r²SCAN+rVV10": 9.15, "PBEsol": 8.97, "RPBE": 9.33}, {"member": "bare Si₀.₅Ge₀.₅(100), with buckled dimers (p(2×2))", "note": "Its own record lists a doubt.", "r²SCAN": 23.67, "r²SCAN+rVV10": 23.66, "PBEsol": 23.65, "RPBE": 23.92}], "agreement": {"margin": 0.2, "all methods": {"on_each_member's_sign": {"agree": 2, "disagree": 0}, "on_each_pair's_order": {"agree": 1, "disagree": 0}}, "r²SCAN+rVV10 against r²SCAN": {"on_each_member's_sign": {"agree": 2, "disagree": 0}, "on_each_pair's_order": {"agree": 1, "disagree": 0}, "mean_difference": -0.025, "mean_absolute_difference_as_percent_of_the_mean_size": 0.2, "mean_absolute_difference_in_changes_between_members_as_percent_of_their_mean_size": 0.2}, "PBEsol against r²SCAN": {"on_each_member's_sign": {"agree": 2, "disagree": 0}, "on_each_pair's_order": {"agree": 1, "disagree": 0}, "mean_difference": -0.12, "mean_absolute_difference_as_percent_of_the_mean_size": 0.7, "mean_absolute_difference_in_changes_between_members_as_percent_of_their_mean_size": 1.4}, "RPBE against r²SCAN": {"on_each_member's_sign": {"agree": 2, "disagree": 0}, "on_each_pair's_order": {"agree": 1, "disagree": 0}, "mean_difference": 0.195, "mean_absolute_difference_as_percent_of_the_mean_size": 1.2, "mean_absolute_difference_in_changes_between_members_as_percent_of_their_mean_size": 0.8}}}]}